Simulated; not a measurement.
{"material": "I4₁md NbP(103) on P2₁/c La₂Si₂O₇(100)", "family": "metals on semiconductors and insulators", "design": {"substrate": "La2Si2O7", "film": "NbP", "fit": 1}, "method": "One abrupt interface between two stoichiometric slabs in vacuum, at 0 K, with the film strained to the substrate. Indices are on the axes of each space group's standard setting. Each crystal was relaxed beforehand in r²SCAN+rVV10 in VASP. The learned potential PET-MAD ranked its faces and endings, and with D3 chose the arrangement, and but for magnetic metals and some other magnets set the film's thinning and inner displacements and each slab's far face, which DFT holds as they are. r²SCAN+rVV10 in our DFT code (PAW, 480 eV, dipole correction) relaxed up to 6 Å on each side of the interface, and the same atoms of each slab alone, for up to three pairs of endings. The values are those of the pair with the highest work of separation less the cost of its two cuts, which is the potential's less what the bare slabs gain in DFT. Band edges are those of the unstrained bulk crystals in HSE06, plus any spin–orbit shift from r²SCAN in VASP, lined up by the atoms' potentials in each slab's middle, and followed to the interface along any field there.", "check_against_measurements": {"summary": "The barriers were compared with published measurements on 249 pairs, whatever face was measured and with a pair's two barriers related by its measured gap, and were 0.45 eV off for electrons and 0.53 for holes (root mean square), with the largest misses on wide gaps. Their differences between two substrates under one metal beat predicting none, though for electrons only narrowly without the gaps of over 5 eV, but those between two metals on one substrate didn't: they were 0.44 eV off against 0.38, though 70% of those measured at 0.2 eV or more had the right sign. The works were compared with those of 62 pairs, mostly from liquid drops on ceramics or glass and then raised by 28% (the median by which the solid metals' calculated surface energies exceed their liquids' measured surface tensions), and were 0.76 J/m² too high on average, most of all on nitrides, SiC and diamond, and their differences were worse than predicting none (1.04 against 0.54 J/m²). The dipole is unchecked. Where two metals' barriers were calculated to differ by 0.65 eV or more, the measured difference was typically a third of that, so a ranking of metals is the calculation's, and may not hold in real contacts. The 25 electron barriers that were calculated at 0.6 eV or less, with 1.5 eV or more for holes, were 0.5 eV too low on average. About a fifth of the library was added after this comparison: most of its magnets, ordered alloys and semimetals, every crystal of over 24 atoms, and those with Pr, Nd or a noble gas. Eleven electron barriers with those metals, seven of them Cr's, were then 0.77 eV off, or 0.43 without Cr on BN, which was 2.2 eV too low. Three more were stopped unfinished.", "properties": {"electron barrier": {"bar": "missed, with an error in a change of substrate of 0.63 eV, against a bar of 0.40 and 1.31 for predicting no change", "least_change_taken_as_resolved": "0.65 eV"}, "hole barrier": {"bar": "missed, with an error in a change of substrate of 0.80 eV, against a bar of 0.40 and 1.71 for predicting no change", "least_change_taken_as_resolved": "0.8 eV"}}, "failed": {"a barrier's change between two metals on one substrate": "an error of 0.44 eV, against a bar of 0.40 and 0.38 for predicting no change", "work of separation": "an error in a change of 1.04 J/m², against a bar of 0.45 and 0.54 for predicting no change"}}, "known_limit": "Against measurements of liquid metals on crystals with a gap, this method's works of separation did worse than predicting no change. They are those of ideal, clean faces, and can be many times the measured ones, above all on diamond, SiC and nitrides.", "warnings": ["Only those faces of La₂Si₂O₇ that have small cells were tried, so it may have one of lower energy.", "Nothing tests how far the two crystals would react in time, or whether this interface could be grown. Other faces, endings or oxygen contents can give very different values."], "caution": "Some of these results are doubtful; see the notes after them.", "substrate": {"formula": "La2Si2O7", "space_group": "P2_1/c", "lattice_lengths_A": [5.424, 8.746, 14.177], "face": "(100)", "cells_in_the_ending": 1, "outer_planes_before_relaxing": "La₂, O₂ at 0.5 Å, O₆ at 1.4 Å, La₂Si₂O₄ at 1.7 Å (the cut goes through a plane of La₄O₂, and leaves it partly filled, with La₂)", "on_the_relaxed_bare_face": "each element's outermost atom lies at a depth of 0.0 Å for La, 0.0 Å for O and 1.0 Å for Si", "hse06_gap_eV": 6.95, "r2scan_rvv10_gap_without_spin_orbit_coupling_eV": 5.57, "spin_orbit_coupling_included": true, "bare_ionisation_energy_eV": 6.01, "bare_electron_affinity_eV": -0.94}, "film": {"formula": "NbP", "space_group": "I4_1md", "lattice_lengths_A": [3.334, 3.334, 11.399], "face": "(103)", "cells_in_the_ending": 1, "outer_planes_before_relaxing": "P, NbP at 0.6 Å, Nb at 1.3 Å, P at 2.5 Å", "on_the_relaxed_bare_face": "each element's outermost atom lies at a depth of 0.0 Å for P and 0.8 Å for Nb", "note": "The lattice lengths are the unstrained crystal's, and the bare levels the strained film's.", "bare_work_function_eV": 4.99}, "fit": "5 cells of NbP(103) on 1 of La₂Si₂O₇(100), with [3-3-1] along [010], in 124.0 Å² and 276 atoms; the film is strained by +1.9% and −3.7% in the plane and +0.7% along its normal", "values": {"electron_barrier_eV": 4.74, "hole_barrier_eV": 2.21, "work_of_separation_J_per_m2": 0.49, "shortest_distance_across_A": 2.07, "interface_dipole_eV": 1.19}, "standard_errors": {}, "definitions": {"electron_barrier_eV": "The substrate's conduction edge less the Fermi level.", "hole_barrier_eV": "The Fermi level less the substrate's valence edge.", "work_of_separation_J_per_m2": "The energy to part the interface into two relaxed slabs, with the film still strained.", "shortest_distance_across_A": "The shortest distance between an atom of the substrate and one of the film.", "interface_dipole_eV": "How far joining raises the film's levels against the substrate's, from where a common vacuum level puts them."}, "search": ["the learned potential PET-MAD, with D3's dispersion, relaxed 32 placings, and has a work of separation of 0.66 J/m² for this one", "La₂Si₂O₇ ends, before relaxing and in one cell of its face, in La₂, O₂ at 0.5 Å, O₆ at 1.4 Å, La₂Si₂O₄ at 1.7 Å (the cut goes through a plane of La₄O₂, and leaves it partly filled, with La₂)", "NbP ends, before relaxing and in one cell of its face, in P, NbP at 0.6 Å, Nb at 1.3 Å, P at 2.5 Å"], "other_endings": [], "bonding": "shortest distance across 2.07 Å (Nb–O, the film's atom first); contacts within 1.17 times their covalent radii and 0.7 Å of both atoms' shortest: Nb–O 0.8 per nm² at 2.07 Å, P–La 4.0 per nm² at 3.17–3.66 Å, Nb–La 1.6 per nm² at 3.53–3.58 Å", "structure": {"cell_A": [[8.746, 0.0, 0.0], [0.0, 14.177, 0.0], [0.0, 0.0, 46.08]], "symbols": "La La O O O O O O O O Si Si O O O O La La Si Si O O O O Si Si La La O O O O Si Si O O O O O O O O La La La La O O O O O O O O Si Si O O O O La La Si Si O O O O Si Si La La O O O O Si Si O O O O O O O O La La La La O O O O O O O O Si Si O O O O La La Si Si O O O O Si Si La La O O O O Si Si O O O O O O O O La La La La O O O O O O O O Si Si O O O O La La Si Si O O O O Si Si La La O O O O Si Si O O O O O O O O La La Nb Nb P P Nb Nb P P Nb Nb P P Nb Nb P P Nb Nb P P Nb Nb P P Nb Nb P P Nb Nb P P Nb Nb P P Nb Nb P P Nb Nb P P Nb Nb P P Nb Nb P P Nb Nb P P Nb Nb P P Nb Nb P P Nb Nb P P Nb Nb P P Nb Nb P P Nb Nb P P Nb Nb P P Nb Nb P P Nb Nb P P Nb Nb P P Nb Nb P P", "substrate_atoms": 176, "positions_from_the_learned_potential_A": [[2.71, 11.39, 6.84], [1.66, 4.3, 6.83], [1.28, 1.95, 6.87], [3.09, 9.03, 6.87], [1.99, 13.52, 7.32], [2.38, 6.43, 7.32], [0.67, 10.99, 7.7], [3.7, 3.9, 7.7], [4.84, 11.22, 7.75], [8.28, 4.13, 7.75], [2.09, 0.88, 7.78], [2.28, 7.96, 7.79], [0.73, 8.37, 8.01], [3.64, 1.28, 8.01], [5.83, 2.57, 8.71], [7.28, 9.66, 8.72], [5.31, 8.76, 8.28], [7.81, 1.67, 8.28], [0.12, 9.76, 8.61], [4.25, 2.67, 8.61], [5.56, 6.38, 8.6], [7.55, 13.46, 8.6], [3.08, 8.04, 9.24], [1.3, 0.95, 9.24], [8.58, 4.5, 9.31], [4.53, 11.59, 9.31], [3.5, 5.58, 9.69], [0.87, 12.67, 9.69], [2.91, 11.6, 9.34], [1.46, 4.51, 9.34], [7.97, 5.91, 9.8], [5.15, 13.0, 9.8], [6.7, 13.42, 9.99], [6.41, 6.33, 9.99], [3.78, 2.99, 10.14], [0.6, 10.09, 10.14], [8.14, 3.24, 10.24], [4.97, 10.33, 10.24], [6.92, 0.71, 10.6], [6.2, 7.8, 10.61], [7.46, 12.36, 10.98], [5.65, 5.27, 10.98], [2.71, 9.42, 11.31], [1.66, 2.33, 11.31], [6.0, 2.75, 11.47], [7.12, 9.83, 11.47], [1.36, 13.9, 11.8], [3.01, 6.81, 11.8], [2.05, 11.42, 12.57], [2.32, 4.33, 12.57], [0.74, 9.04, 12.66], [3.64, 1.95, 12.66], [4.67, 9.16, 12.79], [8.45, 2.07, 12.79], [2.15, 12.99, 12.9], [2.23, 5.9, 12.9], [0.69, 6.37, 13.09], [3.69, 13.46, 13.09], [5.87, 0.82, 13.11], [7.25, 7.91, 13.11], [5.32, 6.68, 13.16], [7.8, 13.77, 13.16], [0.06, 7.82, 13.49], [4.31, 0.73, 13.49], [5.65, 4.13, 13.58], [7.47, 11.21, 13.58], [3.1, 6.07, 14.3], [1.28, 13.16, 14.3], [8.68, 2.38, 14.38], [4.43, 9.47, 14.38], [3.43, 3.52, 14.71], [0.94, 10.61, 14.71], [2.87, 9.38, 14.77], [1.5, 2.29, 14.77], [8.06, 3.82, 14.79], [5.06, 10.91, 14.79], [6.6, 11.38, 14.97], [6.52, 4.3, 14.97], [4.08, 1.04, 15.08], [0.29, 8.13, 15.08], [8.01, 1.16, 15.22], [5.11, 8.25, 15.22], [6.69, 12.96, 15.3], [6.43, 5.87, 15.3], [7.39, 10.48, 16.08], [5.73, 3.39, 16.08], [2.7, 7.41, 16.35], [1.67, 0.32, 16.35], [6.04, 0.75, 16.56], [7.08, 7.84, 16.56], [1.35, 11.86, 16.83], [3.02, 4.77, 16.83], [2.05, 9.38, 17.6], [2.32, 2.29, 17.6], [0.74, 7.0, 17.68], [3.64, 14.09, 17.68], [4.67, 7.12, 17.82], [8.45, 0.03, 17.82], [2.15, 10.95, 17.93], [2.23, 3.86, 17.93], [0.69, 4.33, 18.12], [3.69, 11.42, 18.12], [5.87, 12.96, 18.14], [7.25, 5.87, 18.14], [5.32, 4.64, 18.19], [7.8, 11.73, 18.19], [0.06, 5.78, 18.52], [4.31, 12.87, 18.52], [5.65, 2.09, 18.61], [7.47, 9.17, 18.61], [3.1, 4.03, 19.32], [1.28, 11.12, 19.32], [8.68, 0.34, 19.41], [4.43, 7.43, 19.41], [3.43, 1.48, 19.74], [0.94, 8.57, 19.74], [2.87, 7.34, 19.79], [1.5, 0.25, 19.79], [8.06, 1.79, 19.81], [5.06, 8.87, 19.81], [6.6, 9.34, 20.0], [6.52, 2.26, 20.0], [4.08, 13.18, 20.11], [0.29, 6.09, 20.11], [8.01, 13.3, 20.24], [5.11, 6.21, 20.24], [6.69, 10.92, 20.33], [6.43, 3.83, 20.33], [7.4, 8.44, 21.08], [5.75, 1.33, 21.11], [2.76, 5.42, 21.46], [1.59, 12.5, 21.46], [6.02, 12.87, 21.65], [7.09, 5.8, 21.6], [1.26, 9.98, 21.91], [3.11, 2.83, 21.9], [1.89, 7.47, 22.34], [2.45, 0.32, 22.41], [0.66, 4.98, 22.62], [3.68, 12.08, 22.67], [4.92, 5.13, 22.72], [8.17, 12.3, 22.79], [2.02, 8.96, 22.94], [2.33, 1.84, 22.93], [0.78, 2.3, 23.08], [3.55, 9.42, 23.18], [5.8, 10.81, 23.26], [7.3, 3.74, 23.32], [5.3, 2.58, 23.25], [7.81, 9.68, 23.22], [0.15, 3.72, 23.51], [4.22, 10.84, 23.54], [5.6, 14.03, 23.9], [7.45, 7.21, 23.57], [3.19, 1.81, 24.32], [1.14, 8.9, 24.31], [8.6, 12.55, 24.35], [4.48, 5.45, 24.26], [3.31, 13.63, 24.73], [0.96, 6.53, 24.66], [2.89, 5.53, 24.2], [1.45, 12.55, 24.32], [8.05, 13.96, 24.96], [5.08, 6.86, 24.81], [6.63, 7.3, 25.0], [6.51, 0.21, 25.23], [4.03, 11.26, 25.12], [0.44, 4.09, 25.07], [7.96, 11.33, 25.19], [5.08, 4.23, 25.12], [6.66, 8.86, 25.38], [6.42, 1.81, 25.35], [7.48, 6.28, 25.92], [5.87, 13.54, 26.5], [5.99, 10.89, 26.22], [7.13, 3.93, 26.11], [1.74, 10.51, 39.18], [7.77, 8.74, 38.72], [4.2, 10.09, 39.25], [1.33, 8.26, 38.28], [3.43, 11.65, 37.13], [0.82, 9.91, 36.38], [7.52, 8.4, 36.36], [3.19, 9.51, 35.74], [8.74, 7.22, 34.5], [2.61, 11.12, 33.85], [0.59, 9.64, 33.86], [6.7, 7.88, 33.22], [1.8, 8.45, 32.01], [7.88, 6.67, 31.36], [2.4, 10.84, 31.32], [8.49, 9.09, 30.82], [3.6, 9.62, 29.43], [0.93, 7.91, 29.02], [7.7, 6.4, 28.82], [1.51, 10.22, 28.18], [8.74, 13.35, 39.18], [6.02, 11.58, 38.72], [2.45, 12.92, 39.25], [8.33, 11.1, 38.28], [1.68, 0.31, 37.13], [7.82, 12.75, 36.38], [5.77, 11.24, 36.36], [1.44, 12.34, 35.74], [6.99, 10.06, 34.5], [0.86, 13.96, 33.85], [7.59, 12.47, 33.86], [4.96, 10.72, 33.2], [0.04, 11.29, 31.99], [6.14, 9.52, 31.33], [0.65, 13.69, 31.33], [6.75, 11.97, 30.68], [1.84, 12.48, 29.43], [8.03, 10.72, 29.03], [6.02, 9.2, 28.8], [8.51, 13.06, 28.23], [6.99, 2.01, 39.18], [4.27, 0.24, 38.72], [0.7, 1.58, 39.25], [6.58, 13.93, 38.28], [8.67, 3.15, 37.13], [6.07, 1.41, 36.38], [4.02, 14.07, 36.36], [8.44, 1.0, 35.74], [5.24, 12.89, 34.5], [7.86, 2.62, 33.85], [5.84, 1.13, 33.86], [3.22, 13.54, 33.19], [7.04, 14.11, 31.99], [4.41, 12.33, 31.29], [7.65, 2.32, 31.35], [5.03, 0.55, 30.66], [0.09, 1.14, 29.43], [6.18, 13.56, 28.67], [4.18, 12.0, 28.75], [6.71, 1.8, 28.37], [5.24, 4.84, 39.18], [2.52, 3.07, 38.72], [7.7, 4.42, 39.25], [4.83, 2.59, 38.28], [6.93, 5.98, 37.13], [4.32, 4.24, 36.38], [2.28, 2.73, 36.36], [6.69, 3.84, 35.74], [3.49, 1.55, 34.5], [6.11, 5.45, 33.85], [4.09, 3.97, 33.86], [1.47, 2.19, 33.2], [5.29, 2.76, 31.99], [2.66, 0.98, 31.3], [5.88, 5.19, 31.36], [3.24, 3.41, 30.79], [7.08, 4.01, 29.54], [4.4, 2.27, 28.98], [2.48, 0.69, 28.73], [4.96, 4.59, 28.29], [3.49, 7.68, 39.18], [0.77, 5.91, 38.72], [5.95, 7.25, 39.25], [3.08, 5.42, 38.28], [5.18, 8.82, 37.13], [2.57, 7.08, 36.38], [0.53, 5.57, 36.36], [4.94, 6.67, 35.74], [1.74, 4.39, 34.5], [4.36, 8.29, 33.85], [2.34, 6.8, 33.86], [8.46, 5.03, 33.22], [3.54, 5.61, 32.01], [0.89, 3.82, 31.34], [4.15, 8.02, 31.34], [1.48, 6.26, 30.8], [5.32, 6.83, 29.45], [2.68, 5.08, 29.02], [0.71, 3.56, 28.77], [3.18, 7.39, 28.18]], "relaxed_positions_A": [[2.71, 11.39, 6.84], [1.66, 4.3, 6.83], [1.28, 1.95, 6.87], [3.09, 9.03, 6.87], [1.99, 13.52, 7.32], [2.38, 6.43, 7.32], [0.67, 10.99, 7.7], [3.7, 3.9, 7.7], [4.84, 11.22, 7.75], [8.28, 4.13, 7.75], [2.09, 0.88, 7.78], [2.28, 7.96, 7.79], [0.73, 8.37, 8.01], [3.64, 1.28, 8.01], [5.83, 2.57, 8.71], [7.28, 9.66, 8.72], [5.31, 8.76, 8.28], [7.81, 1.67, 8.28], [0.12, 9.76, 8.61], [4.25, 2.67, 8.61], [5.56, 6.38, 8.6], [7.55, 13.46, 8.6], [3.08, 8.04, 9.24], [1.3, 0.95, 9.24], [8.58, 4.5, 9.31], [4.53, 11.59, 9.31], [3.5, 5.58, 9.69], [0.87, 12.67, 9.69], [2.91, 11.6, 9.34], [1.46, 4.51, 9.34], [7.97, 5.91, 9.8], [5.15, 13.0, 9.8], [6.7, 13.42, 9.99], [6.41, 6.33, 9.99], [3.78, 2.99, 10.14], [0.6, 10.09, 10.14], [8.14, 3.24, 10.24], [4.97, 10.33, 10.24], [6.92, 0.71, 10.6], [6.2, 7.8, 10.61], [7.46, 12.36, 10.98], [5.65, 5.27, 10.98], [2.71, 9.42, 11.31], [1.66, 2.33, 11.31], [6.0, 2.75, 11.47], [7.12, 9.83, 11.47], [1.36, 13.9, 11.8], [3.01, 6.81, 11.8], [2.05, 11.42, 12.57], [2.32, 4.33, 12.57], [0.74, 9.04, 12.66], [3.64, 1.95, 12.66], [4.67, 9.16, 12.79], [8.45, 2.07, 12.79], [2.15, 12.99, 12.9], [2.23, 5.9, 12.9], [0.69, 6.37, 13.09], [3.69, 13.46, 13.09], [5.87, 0.82, 13.11], [7.25, 7.91, 13.11], [5.32, 6.68, 13.16], [7.8, 13.77, 13.16], [0.06, 7.82, 13.49], [4.31, 0.73, 13.49], [5.65, 4.13, 13.58], [7.47, 11.21, 13.58], [3.1, 6.07, 14.3], [1.28, 13.16, 14.3], [8.68, 2.38, 14.38], [4.43, 9.47, 14.38], [3.43, 3.52, 14.71], [0.94, 10.61, 14.71], [2.87, 9.38, 14.77], [1.5, 2.29, 14.77], [8.06, 3.82, 14.79], [5.06, 10.91, 14.79], [6.6, 11.38, 14.97], [6.52, 4.3, 14.97], [4.08, 1.04, 15.08], [0.29, 8.13, 15.08], [8.01, 1.16, 15.22], [5.11, 8.25, 15.22], [6.69, 12.96, 15.3], [6.43, 5.87, 15.3], [7.39, 10.48, 16.08], [5.73, 3.39, 16.08], [2.7, 7.41, 16.35], [1.67, 0.32, 16.35], [6.04, 0.75, 16.56], [7.08, 7.84, 16.56], [1.35, 11.86, 16.83], [3.02, 4.77, 16.83], [2.05, 9.38, 17.6], [2.32, 2.29, 17.6], [0.74, 7.0, 17.68], [3.64, 14.09, 17.68], [4.67, 7.12, 17.82], [8.45, 0.03, 17.82], [2.15, 10.95, 17.93], [2.23, 3.86, 17.93], [0.69, 4.33, 18.12], [3.69, 11.42, 18.12], [5.87, 12.96, 18.14], [7.25, 5.87, 18.14], [5.32, 4.64, 18.19], [7.8, 11.73, 18.19], [0.06, 5.78, 18.52], [4.31, 12.87, 18.52], [5.65, 2.09, 18.61], [7.47, 9.17, 18.61], [3.1, 4.03, 19.32], [1.28, 11.12, 19.32], [8.68, 0.34, 19.41], [4.43, 7.43, 19.41], [3.43, 1.48, 19.74], [0.94, 8.57, 19.74], [2.87, 7.34, 19.79], [1.5, 0.25, 19.79], [8.06, 1.79, 19.81], [5.06, 8.87, 19.81], [6.6, 9.34, 20.0], [6.52, 2.26, 20.0], [4.08, 13.18, 20.11], [0.29, 6.09, 20.11], [8.01, 13.3, 20.24], [5.11, 6.21, 20.24], [6.69, 10.92, 20.33], [6.43, 3.83, 20.33], [7.39, 8.44, 21.1], [5.76, 1.34, 21.13], [2.77, 5.42, 21.41], [1.57, 12.49, 21.41], [6.01, 12.88, 21.61], [7.09, 5.82, 21.56], [1.24, 9.99, 21.91], [3.11, 2.84, 21.89], [1.86, 7.47, 22.34], [2.45, 0.31, 22.43], [0.66, 4.96, 22.6], [3.66, 12.08, 22.65], [4.92, 5.13, 22.74], [8.16, 12.3, 22.81], [2.01, 8.96, 22.93], [2.32, 1.84, 22.93], [0.76, 2.27, 23.06], [3.55, 9.4, 23.15], [5.78, 10.81, 23.36], [7.3, 3.74, 23.39], [5.27, 2.6, 23.23], [7.81, 9.69, 23.2], [0.17, 3.71, 23.5], [4.18, 10.84, 23.54], [5.61, 14.01, 23.92], [7.44, 7.2, 23.58], [3.17, 1.83, 24.32], [1.14, 8.92, 24.31], [8.58, 12.55, 24.37], [4.49, 5.46, 24.29], [3.29, 13.64, 24.66], [0.96, 6.54, 24.59], [2.9, 5.54, 24.27], [1.42, 12.54, 24.4], [8.04, 13.97, 25.0], [5.1, 6.86, 24.86], [6.65, 7.29, 25.02], [6.5, 0.23, 25.23], [3.95, 11.25, 25.11], [0.48, 4.07, 25.06], [7.92, 11.35, 25.23], [5.09, 4.23, 25.15], [6.71, 8.84, 25.43], [6.37, 1.8, 25.41], [7.51, 6.3, 25.96], [5.88, 13.58, 26.56], [5.92, 10.85, 26.13], [7.17, 3.93, 26.04], [1.78, 10.55, 39.23], [7.81, 8.78, 38.78], [4.24, 10.12, 39.3], [1.37, 8.3, 38.33], [3.47, 11.69, 37.18], [0.86, 9.95, 36.43], [7.56, 8.44, 36.41], [3.23, 9.55, 35.79], [8.78, 7.26, 34.56], [2.65, 11.16, 33.9], [0.63, 9.67, 33.92], [6.74, 7.9, 33.27], [1.83, 8.47, 32.04], [7.92, 6.69, 31.41], [2.44, 10.86, 31.36], [8.54, 9.11, 30.84], [3.63, 9.61, 29.46], [0.94, 7.93, 29.01], [7.79, 6.35, 28.87], [1.51, 10.21, 28.19], [8.78, 13.39, 39.23], [6.06, 11.62, 38.78], [2.49, 12.96, 39.3], [8.37, 11.13, 38.33], [1.72, 0.35, 37.18], [7.86, 12.79, 36.43], [5.82, 11.28, 36.41], [1.49, 12.38, 35.79], [7.03, 10.09, 34.56], [0.9, 13.99, 33.9], [7.63, 12.51, 33.92], [5.0, 10.73, 33.26], [0.07, 11.32, 32.03], [6.18, 9.54, 31.37], [0.69, 13.71, 31.36], [6.78, 11.97, 30.73], [1.89, 12.49, 29.47], [8.04, 10.76, 29.02], [6.05, 9.22, 28.85], [8.52, 13.06, 28.26], [7.03, 2.05, 39.23], [4.31, 0.28, 38.78], [0.74, 1.62, 39.3], [6.62, 13.97, 38.33], [8.72, 3.19, 37.18], [6.11, 1.45, 36.43], [4.07, 14.11, 36.41], [8.48, 1.04, 35.79], [5.28, 12.93, 34.56], [7.9, 2.65, 33.9], [5.88, 1.17, 33.92], [3.26, 13.56, 33.25], [7.07, 14.13, 32.03], [4.44, 12.37, 31.35], [7.7, 2.34, 31.39], [5.07, 0.58, 30.69], [0.12, 1.13, 29.46], [6.17, 13.58, 28.61], [4.25, 11.96, 28.85], [6.73, 1.82, 28.4], [5.28, 4.88, 39.23], [2.56, 3.11, 38.78], [7.74, 4.45, 39.3], [4.87, 2.63, 38.33], [6.97, 6.02, 37.18], [4.36, 4.28, 36.43], [2.32, 2.77, 36.41], [6.73, 3.87, 35.79], [3.53, 1.59, 34.56], [6.15, 5.49, 33.9], [4.13, 4.0, 33.92], [1.51, 2.21, 33.26], [5.33, 2.78, 32.03], [2.69, 1.01, 31.36], [5.92, 5.21, 31.39], [3.29, 3.44, 30.82], [7.11, 4.01, 29.57], [4.41, 2.3, 28.97], [2.53, 0.69, 28.82], [4.96, 4.61, 28.3], [3.53, 7.72, 39.23], [0.82, 5.95, 38.78], [5.99, 7.29, 39.3], [3.12, 5.46, 38.33], [5.22, 8.86, 37.18], [2.61, 7.12, 36.43], [0.57, 5.61, 36.41], [4.98, 6.71, 35.79], [1.78, 4.42, 34.56], [4.4, 8.32, 33.9], [2.38, 6.84, 33.92], [8.5, 5.05, 33.27], [3.57, 5.64, 32.04], [0.93, 3.85, 31.38], [4.2, 8.03, 31.37], [1.53, 6.28, 30.83], [5.38, 6.84, 29.47], [2.69, 5.1, 29.01], [0.76, 3.54, 28.83], [3.19, 7.39, 28.2]], "largest_force_eV_per_A": 0.033}, "notes_on_the_results": {"warnings": ["La₂Si₂O₇'s bare levels, and so the dipole, are those of its partly filled plane, and may be far from a real surface's. So may the line-up, where the crystals hardly bond."]}, "run_times": ["structure search with the learned potential PET-MAD and D3 (276 atoms): 720 s on 16 vCPUs (Intel Xeon).", "r²SCAN+rVV10 potentials and edges of a bulk crystal in our DFT code (44 atoms): 11 s on 16 vCPUs (AMD EPYC).", "HSE06 band edges of a bulk crystal in our DFT code (44 atoms): 19 s on 60 vCPUs (AMD EPYC).", "r²SCAN+rVV10 relaxation of a slab in our DFT code, 3 runs (100 to 276 atoms): 133 to 1,410 s each on 16 vCPUs (AMD EPYC).", "r²SCAN+rVV10 single point of a slab in our DFT code (276 atoms): 218 s on 60 vCPUs (AMD EPYC).", "r²SCAN+rVV10 single point of a slab in our DFT code, 2 runs (100 to 176 atoms): 48 to 140 s each on 16 vCPUs (AMD EPYC)."]}